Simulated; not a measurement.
{"formula": "MgMnAl9", "space_group": "P6_3/mmc", "property": "magnetic ground state among collinear orders", "method": {"name": "r²SCAN", "program": "dft", "known_error": "On metals of V to Ni other than oxides and halides in our tests, it told rightly whether a magnet has a net moment or is an antiferromagnet in 82 of 96, made strong magnets' net moments 14% too large on average, and gave moments to 13 of 22 that have no magnetic order. Its competing phases and elements may have used any of our builds. Put on one zero, their energies agreed within 0.13 meV per atom in nine of ten, but about one magnetic run in fifty ended in another state."}, "notes": ["The moments are spins alone, and a site's is that within a sphere whose radius is about 0.4 of its atom's shortest bond.", "Moments that are too large can reverse the polarisation's sign, as they do in iron.", "In our tests r²SCAN made most magnetic metals' net moments too large, a few by over half. A weak moment can be several times too large, and even a large one may not be real."], "caution": "Some of these results are doubtful; see the notes after them.", "values": {"magnetic_order": "ferromagnetic", "kind_of_order_is_decided_in_this_method": false, "net_moment_μB_per_formula_unit": 1.93, "magnetisation_T": 0.12, "site_moments_μB": {"Mg": 0.04, "Mn": 1.87}, "spin_polarisation_at_fermi_level_percent": -41, "list_of_orders": [{"order": "parallel spins", "energy_meV_per_magnetic_atom": 0}, {"order": "spins opposed in 1/3 of the Mn–Mn pairs at 5.88 Å and 2/3 at 7.44 Å", "energy_meV_per_magnetic_atom": 0.8}, {"order": "spins opposed in 2/3 of the Mn–Mn pairs at 5.88 Å and 2/3 at 7.44 Å", "energy_meV_per_magnetic_atom": 12.0}, {"order": "spins opposed in half of the Mn–Mn pairs at 5.88 Å and none at 7.44 Å", "energy_meV_per_magnetic_atom": 14.6}, {"order": "spins opposed in all of the Mn–Mn pairs at 5.88 Å and none at 7.44 Å", "energy_meV_per_magnetic_atom": 18.7}]}, "structure": {"cell": {"a": 7.442, "c": 8.04}, "sites": [["Mg", "2b", 0, 0, 0.25], ["Mn", "2c", "1/3", "2/3", 0.25], ["Al", "6h", 0.5303, 0.0606, 0.25], ["Al", "12k", 0.2045, 0.409, 0.0273]], "relaxed_in": "r²SCAN", "starting_structure": "a guess, made by putting other elements into a known structure and scaling its cell"}, "ground_state": {"method": "r²SCAN", "program": "dft", "energy_above_hull_meV_per_atom": 149}, "notes_on_the_results": {"notes": ["By their coarse meshes of k-points, the list's energies can be several meV off.", "The polarisation is averaged over about 0.1 eV, and is negative since it favours the minority spin.", "The magnetic order is undecided, since an order that lay near or below parallel spins in rougher runs has no final run on this structure. The values are for the lowest that has one.", "This is the lowest state found from ten collinear starts. The list's distances and energies, per Mn, are from rougher runs with fewer k-points, on the structure to which parallel spins first relaxed. With the two compared states relaxed and with the full k-points, the best other state (spins opposed in half of the pairs at 5.88 Å and none at 7.44 Å) lies 5.4 meV per Mn higher. The list leaves out further states, from +41 up.", "Parallel spins gain 8.7 meV per Mn by a distortion that changes the crystal's symmetry, to which an opposed order led.", "A distortion to a lower symmetry shifts atoms by up to 0.05 Å, which is averaged out in the structure that is given.", "Another order, which lay 0.8 meV per Mn above parallel spins in the rougher runs, has no final run on this state's structure. So their lead may be smaller."]}}